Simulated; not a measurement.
{"series": "The cleavage of hcp crystals on (0 0 0 1), with Sc on their sites, 1 in 4 cells", "what_changes": "the crystal", "about": "These values are gathered from the members' own records, and the series may have further members that aren't given here. A pair of members is compared in the methods that have both. The methods disagree on it if two put it in opposite orders, each by more than any stated margin, and it's otherwise too close to tell if one is within that margin. Signs are counted likewise. A percentage is null where the mean size is within the margin. Agreement between methods doesn't show that they're right.", "quantities": [{"quantity": "the change in the relaxed work of separation, in eV for each guest", "methods_and_checks": [{"for": ["Co"], "about": "The work of separation is the energy to part the crystal at a cut, per unit area, and so is the sum of the two new faces' energies. The rigid one moves the two sides apart with no atom relaxed, and the traction is its slope with the opening. The relaxed work's change for each guest is the guest's energy on the new face less that in the crystal, which is the segregation energy in Rice and Wang's theory of embrittlement. A negative one weakens the crystal. The number of guests is fixed, as in a fast fracture, and every cell is neutral. PBEsol relaxed a member in VASP 6.6.1 (a patched build), and any other functional is a single point on its structures, strained to its own lattice but for HSE06 and r²SCAN+rVV10. On the cases calculated so far, the main method missed its check against published measurements, most of them taken from abstracts or at second hand: against solutes' measured enthalpies of segregation to elements' surfaces, the sign was right in 63 of 69. The size was off by 85% (0.33 eV) at the median of 30, and typically 1.7 times the measured one, and the order was right in 87% of the pairs whose measurements differ by over 30%."}, {"for": ["Ru"], "about": "The work of separation is the energy to part the crystal at a cut, per unit area, and so is the sum of the two new faces' energies. The rigid one moves the two sides apart with no atom relaxed, and the traction is its slope with the opening. The relaxed work's change for each guest is the guest's energy on the new face less that in the crystal, which is the segregation energy in Rice and Wang's theory of embrittlement. A negative one weakens the crystal. The number of guests is fixed, as in a fast fracture, and every cell is neutral. r²SCAN relaxed a member in VASP 6.6.1 (a patched build), and any other functional is a single point on its structures, strained to its own lattice but for HSE06 and r²SCAN+rVV10. On the cases calculated so far, the main method missed its check against published measurements, most of them taken from abstracts or at second hand: against solutes' measured enthalpies of segregation to elements' surfaces, the sign was right in 63 of 69. The size was off by 85% (0.33 eV) at the median of 30, and typically 1.7 times the measured one, and the order was right in 87% of the pairs whose measurements differ by over 30%."}], "members": [{"member": "Co", "PBEsol": -1.38, "r2SCAN": -1.35, "RPBE": -1.15, "r2SCAN+rVV10": -1.41}, {"member": "Ru", "r2SCAN": -1.18, "PBEsol": -1.31, "RPBE": -1.11, "r2SCAN+rVV10": -1.26}], "agreement": {"margin": 0.03, "all methods": {"on_each_member's_sign": {"agree": 2, "disagree": 0}, "on_each_pair's_order": {"agree": 1, "disagree": 0}}, "r2SCAN against PBEsol": {"on_each_member's_sign": {"agree": 2, "disagree": 0}, "on_each_pair's_order": {"agree": 1, "disagree": 0}, "mean_difference": 0.08, "mean_absolute_difference_as_percent_of_the_mean_size": 5.9, "mean_absolute_difference_in_changes_between_members_as_percent_of_their_mean_size": 142.9}, "RPBE against PBEsol": {"on_each_member's_sign": {"agree": 2, "disagree": 0}, "on_each_pair's_order": {"agree": 1, "disagree": 0}, "mean_difference": 0.215, "mean_absolute_difference_as_percent_of_the_mean_size": 16.0, "mean_absolute_difference_in_changes_between_members_as_percent_of_their_mean_size": 42.9}, "r2SCAN+rVV10 against PBEsol": {"on_each_member's_sign": {"agree": 2, "disagree": 0}, "on_each_pair's_order": {"agree": 1, "disagree": 0}, "mean_difference": 0.01, "mean_absolute_difference_as_percent_of_the_mean_size": 3.0, "mean_absolute_difference_in_changes_between_members_as_percent_of_their_mean_size": 114.3}}}, {"quantity": "the change in the peak of the rigid traction, in per cent", "methods_and_checks": [{"for": ["Co"], "about": "The work of separation is the energy to part the crystal at a cut, per unit area, and so is the sum of the two new faces' energies. The rigid one moves the two sides apart with no atom relaxed, and the traction is its slope with the opening. The relaxed work's change for each guest is the guest's energy on the new face less that in the crystal, which is the segregation energy in Rice and Wang's theory of embrittlement. A negative one weakens the crystal. The number of guests is fixed, as in a fast fracture, and every cell is neutral. PBEsol relaxed a member in VASP 6.6.1 (a patched build), and any other functional is a single point on its structures, strained to its own lattice but for HSE06 and r²SCAN+rVV10. On the cases calculated so far, the main method missed its check against published measurements, most of them taken from abstracts or at second hand: against solutes' measured enthalpies of segregation to elements' surfaces, the sign was right in 63 of 69. The size was off by 85% (0.33 eV) at the median of 30, and typically 1.7 times the measured one, and the order was right in 87% of the pairs whose measurements differ by over 30%."}, {"for": ["Ru"], "about": "The work of separation is the energy to part the crystal at a cut, per unit area, and so is the sum of the two new faces' energies. The rigid one moves the two sides apart with no atom relaxed, and the traction is its slope with the opening. The relaxed work's change for each guest is the guest's energy on the new face less that in the crystal, which is the segregation energy in Rice and Wang's theory of embrittlement. A negative one weakens the crystal. The number of guests is fixed, as in a fast fracture, and every cell is neutral. r²SCAN relaxed a member in VASP 6.6.1 (a patched build), and any other functional is a single point on its structures, strained to its own lattice but for HSE06 and r²SCAN+rVV10. On the cases calculated so far, the main method missed its check against published measurements, most of them taken from abstracts or at second hand: against solutes' measured enthalpies of segregation to elements' surfaces, the sign was right in 63 of 69. The size was off by 85% (0.33 eV) at the median of 30, and typically 1.7 times the measured one, and the order was right in 87% of the pairs whose measurements differ by over 30%."}], "members": [{"member": "Co", "PBEsol": -11.6, "r2SCAN": -10.7, "RPBE": -10.9, "r2SCAN+rVV10": -10.5}, {"member": "Ru", "r2SCAN": -11.7, "PBEsol": -11.8, "RPBE": -12.5, "r2SCAN+rVV10": -11.4}], "agreement": {"margin": 1.0, "all methods": {"on_each_member's_sign": {"agree": 2, "disagree": 0}, "on_each_pair's_order": {"agree": 0, "disagree": 0, "too_close_to_tell": 1}}, "r2SCAN against PBEsol": {"on_each_member's_sign": {"agree": 2, "disagree": 0}, "on_each_pair's_order": {"agree": 0, "disagree": 0, "too_close_to_tell": 1}, "mean_difference": 0.5, "mean_absolute_difference_as_percent_of_the_mean_size": 4.3, "mean_absolute_difference_in_changes_between_members_as_percent_of_their_mean_size": null}, "RPBE against PBEsol": {"on_each_member's_sign": {"agree": 2, "disagree": 0}, "on_each_pair's_order": {"agree": 0, "disagree": 0, "too_close_to_tell": 1}, "mean_difference": 0.0, "mean_absolute_difference_as_percent_of_the_mean_size": 6.0, "mean_absolute_difference_in_changes_between_members_as_percent_of_their_mean_size": null}, "r2SCAN+rVV10 against PBEsol": {"on_each_member's_sign": {"agree": 2, "disagree": 0}, "on_each_pair's_order": {"agree": 0, "disagree": 0, "too_close_to_tell": 1}, "mean_difference": 0.75, "mean_absolute_difference_as_percent_of_the_mean_size": 6.4, "mean_absolute_difference_in_changes_between_members_as_percent_of_their_mean_size": null}}}]}